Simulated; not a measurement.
{"property": "how strain changes a point defect's energies", "host": "α-Al2O3", "formula": "Al2O3", "defect": "Hf on a site of Al paired with a vacancy of O", "symbol": "Hf_Al–v_O", "method": "Plane-wave PAW DFT, in a supercell of 190 sites with one k-point away from Γ, Gaussian smearing of 0.01 eV and no symmetry, at 0 K and without vibrations, dispersion or spin–orbit coupling. Each charge starts from its own lowest site, structure and spin, which a search of many sites, rebonded shapes and random moves had found in r²SCAN and HSE06, without strain and with an older build. HSE06 relaxed the atoms to 0.005 eV/Å without strain, and to 0.01 at each strain of the series. DD-r²SCAN and r²SCAN each moved the atoms again, without strain. Each method has its own lattice and elastic constants, and its cutoff's middle is 510 eV in HSE06, 570 eV in DD-r²SCAN and 570 eV in r²SCAN. DD-r²SCAN is a dielectric-dependent global hybrid on r²SCAN, whose 32.2% of exact exchange is the inverse of r²SCAN's optical permittivity. G₀W₀ gives only the slope of the host's gap, on r²SCAN's orbitals and lattice and among 4×4×4 k-points. Each relaxed cell was searched for lower electronic states, with an open shell's net spin held. A strained one starts from the unstrained structure and magnetic order, so another form may come lower under strain. Dipoles come from the stress less the perfect supercell's, averaged over the defect's own symmetry. Charged formation energies have Kumagai and Oba's correction, with r²SCAN's static permittivity and its slope in the strain. Their dipoles take the band edge's own slope, in place of the program's estimated offset.", "known_error": "Against measurements, and as a share of their mean size, HSE06 missed the volumes of 12 dopants in Si, Ge, GaAs and diamond by 20% on average, the pressure shifts of 16 levels in Si, Ge, GaAs and InP by 19%, and the traceless dipoles of 6 defects in Si and diamond by 26%, with every clear sign right. Most of those levels' shifts are largely the band's own. No other host was checked, and so no oxide or nitride.", "definitions": "Strain and stress are positive in tension. The conventional cell's a lies along x and its b in the plane of x and y, and tensors are listed as xx, yy, zz, yz, xz and xy. The elastic dipole is minus the formation energy's slope in the strain, with the atoms' chemical potentials fixed. The relaxation volume is that energy's slope in the pressure, where 1 Å³ is 6.24 meV/GPa. It's the crystal's change of volume at a fixed number of sites. An atom's listed neighbours are only its nearest, and may leave out bonds that are over about a tenth longer. So these volumes and the series leave out the new site that a vacancy's atom may take elsewhere, which its formation volume and enthalpy would include. A charged defect's values depend on where its electrons go, and have the Fermi level tied to the valence band's top unless they name the conduction band. Where a strain splits either edge, dipoles and slopes take its mean, while the series takes the highest valence state and the lowest conduction one. Under biaxial strain the crystal is a film on the named plane with a free face, and under uniaxial stress a bar along the named direction with free sides, both by linear elasticity. Slopes are for the printed orientation under each equivalent plane or direction. The series takes at each sign the one that lowers the energy most, as if the defect could turn. Each charge is oriented and turned by itself, so the difference of two charges' printed slopes needn't be a level's. The values hold only for the printed form and its copies under the host's symmetry. Any form on an unlike site or along an unlike bond wasn't strained, though it can lie close in energy and have slopes of the other sign.", "notes": ["At the charge -1: Another spin lay close in the search, so the spin is uncertain.", "By the search it can also take the charge -3, -2, +2 and +3, at which it wasn't strained.", "All the methods share a supercell and k-point that needn't have the host's symmetry. Where an unpaired electron has nearly equal orbitals to choose from, that can pick one or turn the dipole."], "host_crystal": {"space_group": "R-3c", "a_b_c_Å": {"HSE06": [4.753, 4.753, 12.98], "DD-r²SCAN": [4.719, 4.719, 12.89], "r²SCAN": [4.759, 4.759, 12.996]}, "volume_per_atom_Å3": {"HSE06": 8.46, "DD-r²SCAN": 8.29, "r²SCAN": 8.5}, "bulk_modulus_GPa": {"HSE06": 258, "DD-r²SCAN": 277, "r²SCAN": 255}, "elastic_constants_in_HSE06_GPa": {"C11": 500, "C12": 166, "C13": 121, "C14": 21, "C24": -21, "C33": 503, "C44": 150, "C56": 21, "C66": 167}, "band_gap_eV": {"HSE06": 8.17, "DD-r²SCAN": 10.51, "r²SCAN": 7.15}, "gap_under_pressure_meV_per_GPa": {"HSE06": 51.3, "DD-r²SCAN": 50.2, "r²SCAN": 49.6, "G₀W₀": 56.8}, "dipole_to_add_per_unit_charge_for_the_conduction_band_in_HSE06_eV": [17.6, 17.6, 5.3, 0.0, 0.0, 0.0]}, "states": [{"charge": 1, "net_spin_μB": 0, "structure_in_HSE06": {"point_group_within_0.1_Å": "1", "in_words": "One Hf has 5 O at 1.98 to 2.26 Å and 1 Al at 2.83 Å, and lies 0.28 Å from a site of Al, which in the perfect crystal has 6 neighbours at a mean 1.91 Å. A site of O, which in the perfect crystal has 4 neighbours at a mean 1.91 Å, is empty, with 1 Hf at 1.61 Å and 3 Al at 1.86 to 2.08 Å from its middle.", "nearest_atoms_Å": ["Hf 0.42 -0.62 0.30", "Al 0.47 2.02 -1.15", "O 2.29 -0.66 -0.33", "Al -1.88 0.65 -1.62", "O -0.30 -2.35 -0.34", "Al -1.98 0.69 1.06", "O -1.00 -0.70 1.87", "O 1.27 0.54 1.87", "O 1.21 -2.03 1.88"]}, "elastic_dipole_eV": {"HSE06": [9.9, 8.8, 12.6, 2.0, -1.0, -0.3], "DD-r²SCAN": [10.8, 9.5, 12.9, 2.2, -1.1, -0.3], "r²SCAN": [9.6, 8.6, 12.3, 2.0, -1.0, -0.4]}, "relaxation_volume_Å3": {"HSE06": 6.5, "DD-r²SCAN": 6.5, "r²SCAN": 6.4}, "relaxation_volume_with_the_Fermi_level_at_the_conduction_band_Å3": {"HSE06": 14.8, "DD-r²SCAN": 14.5, "r²SCAN": 14.4}, "slopes_of_the_formation_energy": {"meV_per_%_of_biaxial_strain": {"(0 0 1)": {"HSE06": -127, "DD-r²SCAN": -141, "r²SCAN": -124}}, "meV_per_%_of_strain_under_uniaxial_stress": {"[1 0 0]": {"HSE06": -48, "DD-r²SCAN": -54, "r²SCAN": -46}, "[0 1 0]": {"HSE06": -44, "DD-r²SCAN": -49, "r²SCAN": -46}, "[1 1 0]": {"HSE06": -41, "DD-r²SCAN": -46, "r²SCAN": -40}}}}, {"charge": 0, "net_spin_μB": 1, "structure_in_HSE06": {"point_group_within_0.04_Å": "1", "in_words": "One Hf has 4 O at 2.02 to 2.14 Å, 1 O at 2.34 Å, 1 Al at 2.69 Å and 2 Al at 2.88 to 2.90 Å, and lies 0.35 Å from a site of Al, which in the perfect crystal has 6 neighbours at a mean 1.91 Å. A site of O, which in the perfect crystal has 4 neighbours at a mean 1.91 Å, is empty, with 1 Hf at 1.51 Å and 3 Al at 1.81 to 2.06 Å from its middle. The largest moments, in μB, are 0.54 on Hf and 0.11 on Al.", "nearest_atoms_Å": ["Hf 0.37 -0.58 0.31", "Al 0.53 1.92 -1.14", "Al -1.81 0.63 -1.59", "O -0.26 -2.39 -0.35", "Al -1.91 0.63 1.06", "O 2.34 -0.64 -0.37", "O 1.30 0.52 1.86", "O -0.99 -0.76 1.95", "O 1.26 -2.07 1.89", "Al 0.54 -0.81 3.18"]}, "Bader_charges_and_volumes_in_HSE06": "Hf +1.62 e and 14.1 Å³", "elastic_dipole_eV": {"HSE06": [14.3, 11.3, 11.3, 0.6, -2.9, 2.0], "DD-r²SCAN": [15.3, 12.1, 12.0, 0.7, -3.1, 2.2], "r²SCAN": [14.0, 11.0, 10.9, 0.6, -2.9, 2.0]}, "relaxation_volume_Å3": {"HSE06": 7.6, "DD-r²SCAN": 7.6, "r²SCAN": 7.5}, "slopes_of_the_formation_energy": {"meV_per_%_of_biaxial_strain": {"(0 0 1)": {"HSE06": -202, "DD-r²SCAN": -216, "r²SCAN": -198}}, "meV_per_%_of_strain_under_uniaxial_stress": {"[1 0 0], [1 1 0]": {"HSE06": -89, "DD-r²SCAN": -96, "r²SCAN": -88}, "[0 1 0]": {"HSE06": -34, "DD-r²SCAN": -37, "r²SCAN": -34}}}}, {"charge": -1, "net_spin_μB": 2, "structure_in_HSE06": {"point_group_within_0.04_Å": "1", "in_words": "One Hf has 4 O at 2.09 to 2.18 Å, 1 O at 2.40 Å and 5 Al at 2.64 to 3.01 Å, and lies 0.40 Å from a site of Al, which in the perfect crystal has 6 neighbours at a mean 1.91 Å. A site of O, which in the perfect crystal has 4 neighbours at a mean 1.91 Å, is empty, with 1 Hf at 1.46 Å, 2 Al at 1.74 to 1.86 Å and 1 Al at 2.04 Å from its middle. The largest moments, in μB, are 1.00 on Hf, 0.17 on Al, 0.16 on Al and 0.10 on Al.", "nearest_atoms_Å": ["Hf 0.36 -0.56 0.30", "Al 0.52 1.86 -1.05", "Al -1.73 0.54 -1.56", "Al -1.88 0.62 1.06", "O -0.27 -2.44 -0.36", "O 2.35 -0.66 -0.35", "O -0.98 -0.79 1.96", "O 1.34 0.51 1.93", "O 1.27 -2.10 1.90", "Al 0.56 -0.82 3.16", "Al 2.98 0.59 1.01"]}, "Bader_charges_and_volumes_in_HSE06": "Hf +1.38 e and 14.5 Å³", "elastic_dipole_eV": {"HSE06": [20.8, 18.2, 9.5, 3.4, -2.1, 3.8], "DD-r²SCAN": [22.0, 18.9, 10.3, 3.6, -2.3, 4.0], "r²SCAN": [20.2, 17.7, 9.1, 3.5, -2.1, 3.7]}, "relaxation_volume_Å3": {"HSE06": 9.9, "DD-r²SCAN": 9.8, "r²SCAN": 9.7}, "relaxation_volume_with_the_Fermi_level_at_the_conduction_band_Å3": {"HSE06": 1.7, "DD-r²SCAN": 1.7, "r²SCAN": 1.7}, "slopes_of_the_formation_energy": {"meV_per_%_of_biaxial_strain": {"(0 0 1)": {"HSE06": -343, "DD-r²SCAN": -360, "r²SCAN": -336}}, "meV_per_%_of_strain_under_uniaxial_stress": {"[1 0 0]": {"HSE06": -131, "DD-r²SCAN": -140, "r²SCAN": -128}, "[0 1 0]": {"HSE06": -69, "DD-r²SCAN": -71, "r²SCAN": -69}, "[1 1 0]": {"HSE06": -161, "DD-r²SCAN": -169, "r²SCAN": -159}}}}], "levels": [{"transition": "(+1/0)", "above_the_valence_band_eV": {"HSE06": 5.47, "DD-r²SCAN": 6.53, "r²SCAN": 4.62}, "growth_of_its_distance_from_the_valence_band_meV_per_GPa": {"HSE06": 7, "DD-r²SCAN": 7, "r²SCAN": 7}, "growth_of_its_distance_from_the_conduction_band_meV_per_GPa": {"HSE06": 44, "DD-r²SCAN": 43, "r²SCAN": 43}}, {"transition": "(0/-1)", "above_the_valence_band_eV": {"HSE06": 6.57, "DD-r²SCAN": 7.74, "r²SCAN": 5.74}, "growth_of_its_distance_from_the_valence_band_meV_per_GPa": {"HSE06": 14, "DD-r²SCAN": 14, "r²SCAN": 14}, "growth_of_its_distance_from_the_conduction_band_meV_per_GPa": {"HSE06": 37, "DD-r²SCAN": 37, "r²SCAN": 36}}], "agreement_of_the_methods": "Each of the defect's volumes and slopes has 3 methods. Of the 20 that aren't close to zero, they agree on every sign, and their range is a median 5% of the largest size. They agree on the order of the charges' volumes.", "series_in_HSE06": {"hydrostatic_pressure": {"volume_change_%": [-1.5, 0.0, 1.5], "pressure_GPa": [3.99, 0.0, -3.74], "band_gap_eV": [8.369, 8.17, 7.973], "charge_+1": {"change_in_formation_energy_meV": [156, 0, -159], "the_same_at_the_conduction_band_meV": [355, 0, -356], "mean_distance_from_Hf_to_its_4_nearest_O_Å": [2.044, 2.049, 2.054], "mean_distance_from_an_empty_site_of_O_to_its_neighbours_Å": [1.865, 1.88, 1.896]}, "charge_0": {"change_in_formation_energy_meV": [184, 0, -185], "mean_distance_from_Hf_to_its_4_nearest_O_Å": [2.084, 2.091, 2.097], "mean_distance_from_an_empty_site_of_O_to_its_neighbours_Å": [1.816, 1.829, 1.843]}, "charge_-1": {"change_in_formation_energy_meV": [239, 0, -239], "mean_distance_from_Hf_to_its_4_nearest_O_Å": [2.122, 2.13, 2.139], "mean_distance_from_an_empty_site_of_O_to_its_neighbours_Å": [1.764, 1.776, 1.787]}, "(+1/0)_above_the_valence_band_eV": [5.499, 5.471, 5.446], "(0/-1)_above_the_valence_band_eV": [6.628, 6.574, 6.519]}, "biaxial_strain_on_(0 0 1)": {"strain_%": [-2.0, -1.0, 0.0, 1.0, 2.0], "stress_GPa": [-13.01, -6.29, 0.0, 5.88, 11.37], "volume_change_per_unit_strain": 1.52, "band_gap_eV": [8.594, 8.408, 8.17, 7.843, 7.519], "rise_of_the_valence_top_beyond_its_mean_slope_meV": [222, 88, 0, -2, -6], "charge_+1": {"change_in_formation_energy_meV": [465, 212, 0, -130, -268], "the_same_at_the_conduction_band_meV": [889, 450, 0, -457, -919], "mean_distance_from_Hf_to_its_4_nearest_O_Å": [2.033, 2.041, 2.049, 2.058, 2.066], "mean_distance_from_an_empty_site_of_O_to_its_neighbours_Å": [1.852, 1.866, 1.88, 1.895, 1.909]}, "charge_0": {"change_in_formation_energy_meV": [378, 196, 0, -208, -425], "mean_distance_from_Hf_to_its_4_nearest_O_Å": [2.074, 2.082, 2.091, 2.099, 2.108], "mean_distance_from_an_empty_site_of_O_to_its_neighbours_Å": [1.804, 1.817, 1.829, 1.842, 1.855]}, "charge_-1": {"change_in_formation_energy_meV": [456, 253, 0, -344, -689], "mean_distance_from_Hf_to_its_4_nearest_O_Å": [2.112, 2.121, 2.13, 2.139, 2.149], "mean_distance_from_an_empty_site_of_O_to_its_neighbours_Å": [1.752, 1.764, 1.776, 1.788, 1.801]}, "(+1/0)_above_the_valence_band_eV": [5.384, 5.456, 5.471, 5.394, 5.315], "(0/-1)_above_the_valence_band_eV": [6.652, 6.631, 6.574, 6.437, 6.309]}, "uniaxial_stress_along_[1 0 0]_unless_another_is_named": {"strain_%": [-1.0, 0.0, 1.0], "stress_GPa": [-4.3, 0.0, 4.23], "volume_change_per_unit_strain": 0.53, "band_gap_eV": [8.242, 8.17, 8.053], "rise_of_the_valence_top_beyond_its_mean_slope_meV": [40, 0, 0], "charge_+1": {"direction": ["[1 1 0]", null, "[1 0 0]"], "change_in_formation_energy_meV": [77, 0, -51], "the_same_at_the_conduction_band_meV": [149, 0, -168], "mean_distance_from_Hf_to_its_4_nearest_O_Å": [2.044, 2.049, 2.051], "mean_distance_from_an_empty_site_of_O_to_its_neighbours_Å": [1.874, 1.88, 1.889]}, "charge_0": {"direction": ["[0 1 0]", null, "[1 0 0]"], "change_in_formation_energy_meV": [33, 0, -95], "mean_distance_from_Hf_to_its_4_nearest_O_Å": [2.089, 2.091, 2.093], "mean_distance_from_an_empty_site_of_O_to_its_neighbours_Å": [1.828, 1.829, 1.837]}, "charge_-1": {"direction": ["[0 1 0]", null, "[1 1 0]"], "change_in_formation_energy_meV": [28, 0, -163], "mean_distance_from_Hf_to_its_4_nearest_O_Å": [2.129, 2.13, 2.136], "mean_distance_from_an_empty_site_of_O_to_its_neighbours_Å": [1.774, 1.776, 1.78]}, "(+1/0)_above_the_valence_band_eV": [5.427, 5.471, 5.427], "(0/-1)_above_the_valence_band_eV": [6.568, 6.574, 6.505]}}, "run_times": ["HSE06 relaxation and search for lower states of the perfect supercell, in the DFT code (190 atoms): 35 s on one H200.", "HSE06 relaxation and search for lower states, in the DFT code, 3 runs (189 atoms): 29 to 38 s each on one H100.", "HSE06 relaxations and searches for lower states under strain of the perfect supercell, in the DFT code (190 atoms): 43 s on one H100.", "HSE06 relaxations and searches for lower states under strain of the perfect supercell, in the DFT code, 4 runs (190 atoms): 38 to 74 s each on one H200.", "HSE06 relaxations and searches for lower states under strain, in the DFT code, 3 runs (189 atoms): 170 to 213 s each on one H100.", "DD-r²SCAN relaxation and search for lower states of the perfect supercell, in the DFT code (190 atoms): 36 s on one H200.", "DD-r²SCAN relaxation and search for lower states, in the DFT code, 3 runs (189 atoms): 46 to 60 s each on one H100.", "r²SCAN relaxation and search for lower states of the perfect supercell, in the DFT code (190 atoms): 118 s on 8 vCPUs (AMD EPYC).", "r²SCAN relaxation and search for lower states, in the DFT code, 3 runs (189 atoms): 249 to 286 s each on 8 vCPUs (AMD EPYC 9755)."]}